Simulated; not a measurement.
{"title": "O dissolved in HfC, between its sites and at its vacancies", "series": ["Light impurities in HfC, at C vacancies", "Light impurities in HfC, at Hf vacancies", "Light impurities in HfC, between the sites", "O in conducting carbides, at vacancies", "O in conducting carbides, between the sites"], "method": "Plane-wave PAW DFT in VASP 6.6.1, in a neutral periodic cell of the ideal crystal, of fixed size, with no spin–orbit coupling. The supercells have no spin, though PBEsol tested the guest's main structures for a moment. The learned potentials PET-OMat-S 1.0 and PET-MAD-S 1.6 proposed structures and shaped the optimiser's steps, and give none of the values. r²SCAN relaxed them with quicker settings: a coarse 2×2×2 k-mesh, a smearing of 0.2 eV, a cutoff of 400 eV, and softer PAW datasets, some with fewer semicore shells. Those also gave the guest's force constants, by central differences with the host held still. Its final energies are single points at 500 eV, with the recommended or harder datasets, on a 5×5×5 mesh in the coarse mesh's density (Harris's energy), extrapolated from a smearing of 0.1 eV to none. For those each structure was given any symmetry that it had within 0.1 Å, and stretched to those datasets' lattice, which was relaxed at 800 eV. r²SCAN+rVV10, PBEsol and RPBE gave single points at those structures on the coarse mesh, stretched to each one's own lattice (for r²SCAN+rVV10 only to first order, by the pressure), and take r²SCAN's correction for the mesh and its force constants. Each relaxed its own gases and elements.", "search": "Each potential relaxed the guest from starts all over the crystal and within 2.8 Å of each vacancy, and shook the lowest forms. Forms with a neighbour of another element in the vacancy, and the guest at that neighbour's site, were also sought. r²SCAN screened the unlike low ones by single points, and relaxed the likeliest. A lower form can be missed, and the guest meets no other defect or guest. Twenty random cases were searched again, harder and from another seed but with the same potentials. They gave no lower interstitial, and one trap that was 0.04 eV lower. ", "definitions": "A solution energy is that of putting one guest atom in the crystal, in the lowest form found, and is positive where that costs energy. It's static unless it has the zero-point energies, of the guest and the gas alone. At a vacancy the guest may take the empty site or lie beside it, and the removed atom joins its own pure element (diamond; hexagonal close-packed Hf), so those energies are lower in a crystal that is poor in that element, and the sites are not for one equilibrium. A binding energy is that gained when an interstitial guest meets a vacancy that is already there. A solubility is the guests per host atom in equilibrium with 1 bar of each named gas, for an ideal gas and guests that don't meet. Above about −2 it only says how far the guest's activity must fall for the solution to be dilute, and any compound that the guest forms with the host would cap it. Values at a temperature count the guest's own harmonic vibrations and its equivalent places, but not the host's vibrations, expansion, melting or changes of phase, which can be worth a decade or two. A relaxation volume is the defect's swelling of the crystal at a fixed shape: the rise in the cell's pressure times its volume, over the bulk modulus for an even scaling of the perfect crystal. A free crystal's can differ much where the crystal is anisotropic or its atoms shift under pressure, and a small one even in sign. The strain energy is roughly what the even swelling would release, and hasn't been taken off.", "known_errors": "We found no sound measurement for this sort of guest and host, so these values are unchecked. In tests, a still finer mesh moved solution and binding energies by up to 0.07 eV (6%) in eight cases, harder datasets at 600 eV by up to 0.04 eV (1%) in six, and a self-consistent density moved five solution energies by up to 0.03 eV (1%). Seventeen metals' vacancies were within 3% of a second program's. The fine mesh's own correction can be 0.6 eV (20 to 60%), so the other methods, which borrow it, aren't wholly independent. The cell's size wasn't tested. Relaxation volumes come from the coarse mesh, and were up to 12% off for five interstitials, and probably about 20% for copper's vacancy, though one doubtful test gave 50%.", "host": {"name": "HfC", "structure": "rock salt", "space_group": "Fm-3m (225)", "r²SCAN lattice constants, Å": [4.639, 4.639, 4.639], "r²SCAN bulk modulus, under a uniform stretch with no relaxation, GPa": 252, "supercell": "128 sites, about 13 Å or more from their images", "formation energy, eV per atom": {"r²SCAN": -1.16, "r²SCAN+rVV10": -1.17, "PBEsol": -1.01, "RPBE": -0.98}, "r²SCAN mean Bader charges, e": {"Hf": 2.0, "C": -2.0}}, "forms": {"as an interstitial": {"solution energy, eV": {"from O₂ gas": {"static": {"r²SCAN": -0.33, "r²SCAN+rVV10": -0.37, "PBEsol": -0.34, "RPBE": 0.18}, "with zero-point energies": {"r²SCAN": -0.32, "r²SCAN+rVV10": -0.36, "PBEsol": -0.32, "RPBE": 0.2}}, "from H₂O, leaving H₂": {"static": {"r²SCAN": 2.16, "r²SCAN+rVV10": 2.11, "PBEsol": 2.3, "RPBE": 2.55}, "with zero-point energies": {"r²SCAN": 1.92, "r²SCAN+rVV10": 1.88, "PBEsol": 2.07, "RPBE": 2.32}}}, "agreement": "r²SCAN, r²SCAN+rVV10, PBEsol and RPBE put the static solution energy from O₂ gas from -0.37 to 0.18 eV, a spread of 167% of r²SCAN's value, and differ on its sign.", "log₁₀ of the solubility in this form": {"under O₂": {"100 °C": {"r²SCAN": 1.1, "r²SCAN+rVV10": 1.8, "PBEsol": 1.0, "RPBE": -5.9}, "400 °C": {"r²SCAN": -0.7, "r²SCAN+rVV10": -0.3, "PBEsol": -1.0, "RPBE": -4.6}, "800 °C": {"r²SCAN": -1.5, "r²SCAN+rVV10": -1.2, "PBEsol": -1.8, "RPBE": -3.9}}, "under H₂O and H₂": {"100 °C": {"r²SCAN": -27.2, "r²SCAN+rVV10": -26.5, "PBEsol": -29.4, "RPBE": -32.7}, "400 °C": {"r²SCAN": -15.3, "r²SCAN+rVV10": -14.9, "PBEsol": -16.6, "RPBE": -18.3}, "800 °C": {"r²SCAN": -9.5, "r²SCAN+rVV10": -9.3, "PBEsol": -10.5, "RPBE": -11.4}}}, "r²SCAN's lowest form": {"form": "The guest is on a site of C, 0.1 Å from its centre. Site with no atom of its own within 0.7 Å: C (3.4 Å from the guest). An atom of C (2.8 Å from the guest) lies off the sites, or shares one. An atom of C (3.9 Å from the guest) lies off the sites, or shares one.", "guest's nearest atoms' distances, Å": {"Hf": [2.32, 2.32, 2.36, 2.36, 2.47, 2.51], "C": [2.83]}, "guest's Bader charge, e": -1.43, "guest's Bader volume, Å³": 11.7, "quanta of the guest's vibrations, meV": [42, 44, 46], "relaxation volume, Å³": 10.9, "strain energy of the fixed cell, eV": 0.06, "atoms around the guest (x y z from it, Å)": "Hf 0.08 2.31 0.00; Hf -2.32 -0.03 0.00; Hf 0.07 -0.05 2.36; Hf 0.07 -0.05 -2.36; Hf -0.24 -2.46 0.00; Hf 2.51 0.04 0.00; C 1.78 -2.20 0.00; C -2.22 2.26 0.00; C -2.23 -0.04 -2.30; C -2.23 -0.04 2.30; C 0.09 2.25 2.30; C 0.09 2.25 -2.30; C 2.39 2.25 0.00; C 0.04 -2.35 -2.31; C 0.04 -2.35 2.31; C 2.39 -0.06 2.29; C 2.39 -0.06 -2.29; C -2.36 -2.35 0.00"}, "other low forms": [{"static energy over that form, eV": {"r²SCAN": 0.04, "r²SCAN+rVV10": 0.01, "PBEsol": -0.41, "RPBE": -0.05}, "in r²SCAN": {"form": "The guest is on a site of C, 0.28 Å from its centre. An atom of C (2.6 Å from the guest) lies off the sites, or shares one.", "guest's nearest atoms' distances, Å": {"Hf": [2.19, 2.23, 2.23, 2.5, 2.5, 2.7], "C": [2.59]}, "guest's Bader charge, e": -1.41, "guest's Bader volume, Å³": 11.3, "quanta of the guest's vibrations, meV": [44, 44, 53], "relaxation volume, Å³": 7.4, "strain energy of the fixed cell, eV": 0.03, "atoms around the guest (x y z from it, Å)": "Hf 0.13 2.19 -0.13; Hf -2.22 -0.17 -0.12; Hf 0.12 -0.17 2.22; Hf 0.20 -0.16 -2.49; Hf 2.49 -0.16 -0.20; C 1.30 -1.83 -1.30; Hf -0.05 -2.70 0.05; C 0.14 2.13 2.17; C -2.17 2.13 -0.14; C -2.17 -0.18 2.17; C 2.45 2.11 -0.15; C 0.15 2.11 -2.45; C 2.44 -0.19 2.13; C -2.13 -0.19 -2.44; C -2.21 -2.50 -0.13; C 0.13 -2.50 2.21; C 2.28 -2.47 -0.34; C 0.34 -2.47 -2.28"}}, {"static energy over that form, eV": {"r²SCAN": 0.09, "r²SCAN+rVV10": 0.09, "PBEsol": -0.2, "RPBE": 0.03}, "in r²SCAN": {"form": "The guest is on a site of C, 0.09 Å from its centre. An atom of C (2.8 Å from the guest) lies off the sites, or shares one.", "guest's nearest atoms' distances, Å": {"Hf": [2.32, 2.34, 2.34, 2.43, 2.43, 2.53], "C": [2.75]}, "guest's Bader charge, e": -1.44, "guest's Bader volume, Å³": 11.8, "quanta of the guest's vibrations, meV": [40, 43, 45], "relaxation volume, Å³": 9.3, "strain energy of the fixed cell, eV": 0.04, "atoms around the guest (x y z from it, Å)": "Hf 0.04 2.32 -0.04; Hf -2.33 -0.04 -0.04; Hf 0.04 -0.04 2.33; Hf 0.07 0.02 -2.43; Hf 2.43 0.02 -0.07; Hf -0.23 -2.51 0.23; C 1.20 -2.16 -1.20; C 2.15 -2.32 -0.20; C 0.20 -2.32 -2.15; C 0.05 2.26 2.26; C -2.26 2.26 -0.05; C -2.26 -0.04 2.26; C 2.34 -0.06 2.23; C -2.23 -0.06 -2.34; C 2.35 2.24 -0.06; C 0.06 2.24 -2.35; C -2.34 -2.36 -0.03; C 0.03 -2.36 2.34; C 2.40 -0.02 -2.40"}}]}, "at the C vacancy": {"lone vacancy's formation energy, eV": {"r²SCAN": 1.46, "r²SCAN+rVV10": 1.54, "PBEsol": 1.21, "RPBE": 1.13}, "solution energy, with the making of the vacancy, eV": {"from O₂ gas": {"static": {"r²SCAN": -4.4, "r²SCAN+rVV10": -4.51, "PBEsol": -4.28, "RPBE": -3.69}, "with zero-point energies": {"r²SCAN": -4.39, "r²SCAN+rVV10": -4.5, "PBEsol": -4.26, "RPBE": -3.67}}, "from H₂O, leaving H₂": {"static": {"r²SCAN": -1.92, "r²SCAN+rVV10": -2.02, "PBEsol": -1.64, "RPBE": -1.33}, "with zero-point energies": {"r²SCAN": -2.15, "r²SCAN+rVV10": -2.26, "PBEsol": -1.87, "RPBE": -1.55}}}, "binding energy, eV": {"static": {"r²SCAN": 5.54, "r²SCAN+rVV10": 5.68, "PBEsol": 5.15, "RPBE": 5.01}, "with zero-point energies": {"r²SCAN": 5.53, "r²SCAN+rVV10": 5.67, "PBEsol": 5.15, "RPBE": 5.01}}, "agreement": "r²SCAN, r²SCAN+rVV10, PBEsol and RPBE put the static binding energy from 5.01 to 5.68 eV, a spread of 12% of r²SCAN's value.", "log₁₀ of the vacancies per host atom that would trap half of the guests": {"100 °C": {"r²SCAN": -73.5, "r²SCAN+rVV10": -75.3, "PBEsol": -68.5, "RPBE": -66.4}, "400 °C": {"r²SCAN": -40.1, "r²SCAN+rVV10": -41.1, "PBEsol": -37.5, "RPBE": -36.2}, "800 °C": {"r²SCAN": -24.6, "r²SCAN+rVV10": -25.2, "PBEsol": -23.1, "RPBE": -22.1}}, "in r²SCAN": {"form": "The guest is on a site of C, 0.0 Å from its centre.", "guest's nearest atoms' distances, Å": {"Hf": [2.37, 2.37, 2.37, 2.37, 2.37, 2.37]}, "guest's Bader charge, e": -1.45, "guest's Bader volume, Å³": 11.7, "quanta of the guest's vibrations, meV": [45, 45, 45], "relaxation volume, Å³": -1.2, "strain energy of the fixed cell, eV": 0.0, "atoms around the guest (x y z from it, Å)": "Hf -2.37 0.00 0.00; Hf 0.00 -2.37 0.00; Hf 0.00 0.00 2.37; Hf 0.00 0.00 -2.37; Hf 0.00 2.37 0.00; Hf 2.37 0.00 0.00; C 0.00 2.30 2.30; C 0.00 -2.30 -2.30; C 2.30 0.00 2.30; C 2.30 -2.30 0.00; C -2.30 0.00 -2.30; C -2.30 2.30 0.00; C 2.30 2.30 0.00; C 2.30 0.00 -2.30; C 0.00 2.30 -2.30; C -2.30 -2.30 0.00; C -2.30 0.00 2.30; C 0.00 -2.30 2.30"}}, "at the Hf vacancy": {"lone vacancy's formation energy, eV": {"r²SCAN": 9.2, "r²SCAN+rVV10": 9.48, "PBEsol": 9.0, "RPBE": 8.22}, "solution energy, with the making of the vacancy, eV": {"from O₂ gas": {"static": {"r²SCAN": 3.24, "r²SCAN+rVV10": 3.34, "PBEsol": 3.41, "RPBE": 3.26}, "with zero-point energies": {"r²SCAN": 3.26, "r²SCAN+rVV10": 3.36, "PBEsol": 3.44, "RPBE": 3.28}}, "from H₂O, leaving H₂": {"static": {"r²SCAN": 5.73, "r²SCAN+rVV10": 5.83, "PBEsol": 6.05, "RPBE": 5.62}, "with zero-point energies": {"r²SCAN": 5.5, "r²SCAN+rVV10": 5.6, "PBEsol": 5.82, "RPBE": 5.4}}}, "binding energy, eV": {"static": {"r²SCAN": 5.63, "r²SCAN+rVV10": 5.76, "PBEsol": 5.24, "RPBE": 5.14}, "with zero-point energies": {"r²SCAN": 5.62, "r²SCAN+rVV10": 5.76, "PBEsol": 5.24, "RPBE": 5.14}}, "agreement": "r²SCAN, r²SCAN+rVV10, PBEsol and RPBE put the static binding energy from 5.14 to 5.76 eV, a spread of 11% of r²SCAN's value.", "log₁₀ of the vacancies per host atom that would trap half of the guests": {"100 °C": {"r²SCAN": -74.7, "r²SCAN+rVV10": -76.4, "PBEsol": -69.7, "RPBE": -68.2}, "400 °C": {"r²SCAN": -40.7, "r²SCAN+rVV10": -41.7, "PBEsol": -38.1, "RPBE": -37.1}, "800 °C": {"r²SCAN": -24.9, "r²SCAN+rVV10": -25.5, "PBEsol": -23.5, "RPBE": -22.7}}, "the lone vacancy, in r²SCAN": "Its lowest form found isn't the plain one. Sites with no atom of their own within 0.7 Å: Hf (0.0 Å from the emptied site), C (2.3 Å from the emptied site). An atom of C (1.2 Å from the emptied site) lies off the sites, or shares one.", "in r²SCAN": {"form": "The guest is on a site of C, 0.2 Å from its centre. Site with no atom of its own within 0.7 Å: Hf (2.5 Å from the guest). An atom of C (2.8 Å from the guest) lies off the sites, or shares one.", "guest's nearest atoms' distances, Å": {"Hf": [2.18, 2.33, 2.33, 2.36, 2.36], "C": [2.82]}, "guest's Bader charge, e": -1.4, "guest's Bader volume, Å³": 12.1, "quanta of the guest's vibrations, meV": [44, 44, 55], "relaxation volume, Å³": 0.1, "strain energy of the fixed cell, eV": 0.0, "atoms around the guest (x y z from it, Å)": "Hf 0.01 2.18 -0.01; Hf -0.01 -0.13 2.33; Hf -2.33 -0.13 0.01; Hf 2.34 -0.23 -0.01; Hf 0.01 -0.23 -2.34; C -0.86 -2.55 0.86; C -2.29 2.11 -0.01; C 0.01 2.11 2.29; C 0.01 2.12 -2.32; C 2.32 2.12 -0.01; C -0.11 -2.48 1.98; C -1.98 -2.48 0.11; C 2.29 -0.21 2.28; C -2.28 -0.21 -2.29; C 2.30 -0.20 -2.30; C -2.31 -0.17 2.31; C 2.43 -2.49 0.00; C 0.00 -2.49 -2.43"}}}, "run_times": ["a perfect crystal, relaxed in r²SCAN in VASP, 4 runs (2 atoms): 63 to 262 s each on 32 vCPUs (AMD EPYC).", "a perfect crystal, relaxed in PBEsol in VASP, 3 runs (2 atoms): 49 to 167 s each on 32 vCPUs (AMD EPYC).", "a perfect crystal, relaxed in RPBE in VASP, 3 runs (2 atoms): 35 to 115 s each on 32 vCPUs (AMD EPYC, Intel Xeon).", "a perfect crystal, relaxed in r²SCAN+rVV10 in VASP, 3 runs (2 atoms): 68 to 176 s each on 32 vCPUs (AMD EPYC).", "a reference gas, relaxed in r²SCAN in VASP, with its vibrations, 3 runs (2 to 3 atoms): 197 to 478 s each on 16 vCPUs (AMD EPYC).", "a reference gas, relaxed in PBEsol in VASP, with its vibrations, 3 runs (2 to 3 atoms): 195 to 297 s each on 16 vCPUs (AMD EPYC, Intel Xeon).", "a reference gas, relaxed in RPBE in VASP, with its vibrations, 3 runs (2 to 3 atoms): 90 to 297 s each on 16 vCPUs (AMD EPYC, Intel Xeon).", "a reference gas, relaxed in r²SCAN+rVV10 in VASP, with its vibrations, 3 runs (2 to 3 atoms): 550 to 1,077 s each on 16 vCPUs (AMD EPYC).", "single points in r²SCAN and r²SCAN+rVV10 in VASP, with Bader charges by critic2, and r²SCAN's levels on the fine mesh, 9 runs (127 to 129 atoms): 3,107 to 8,948 s each on 32 vCPUs (AMD EPYC, Intel Xeon).", "a PBEsol single point in VASP, on the coarse mesh, 9 runs (127 to 129 atoms): 755 to 2,277 s each on 16 vCPUs (AMD EPYC).", "a RPBE single point in VASP, on the coarse mesh, 9 runs (127 to 129 atoms): 1,086 to 4,358 s each on 16 vCPUs (AMD EPYC, Intel Xeon).", "a search for forms and paths with the learned potential PET-OMat-S 1.0, which only proposes structures (129 atoms): 1,660 s on 8 vCPUs (Intel Xeon).", "a search for forms and paths with the learned potential PET-MAD-S 1.6, which only proposes structures (129 atoms): 3,227 s on 8 vCPUs (Intel Xeon).", "the choice of the next runs, with any further paths from the learned potential PET-OMat-S 1.0, 11 runs: 3 to 533 s each on 4 vCPUs (AMD EPYC, Intel Xeon).", "a r²SCAN single point in VASP, to screen a proposed structure, 55 runs (127 to 129 atoms): 739 to 5,667 s each on 16 vCPUs (AMD EPYC, Intel Xeon).", "a r²SCAN relaxation in VASP, with the guest's force constants, 7 runs (128 to 129 atoms): 2,669 to 7,176 s each on 32 vCPUs (AMD EPYC, Intel Xeon).", "a r²SCAN search for a saddle in VASP, with the guest's force constants and a descent to its ends, 5 runs (129 atoms): 1,308 to 6,615 s each on 32 vCPUs (AMD EPYC, Intel Xeon).", "a r²SCAN search for a saddle in VASP, from an elastic band, with the guest's force constants and a descent to its ends, 3 runs (129 atoms): 9,707 to 52,052 s each on 32 vCPUs (AMD EPYC, Intel Xeon).", "PBEsol single points in VASP, with and without spin, 4 runs (128 to 129 atoms): 1,604 to 2,463 s each on 16 vCPUs (AMD EPYC, Intel Xeon).", "a search for single sites' forms with the learned potential PET-MAD-S 1.6, which only proposes structures, 2 runs (127 atoms): 583 to 755 s each on 4 vCPUs (AMD EPYC).", "a search for single sites' forms with the learned potential PET-OMat-S 1.0, which only proposes structures, 2 runs (127 atoms): 448 to 551 s each on 4 vCPUs (AMD EPYC).", "a r²SCAN relaxation in VASP, 5 runs (127 atoms): 941 to 2,894 s each on 32 vCPUs (AMD EPYC, Intel Xeon).", "a search for the guest's forms at a vacancy with the learned potential PET-OMat-S 1.0, which only proposes structures, 4 runs (128 atoms): 106 to 240 s each on 8 vCPUs (AMD EPYC).", "a search for the guest's forms at a vacancy with the learned potential PET-MAD-S 1.6, which only proposes structures, 2 runs (128 atoms): 200 to 308 s each on 8 vCPUs (AMD EPYC)."]}